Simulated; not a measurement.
{"film": "amorphous In–Ga oxide (In:Ga = 1:5)", "defect": "one H in an oxygen vacancy", "series": "Single H atoms in oxygen vacancies in amorphous In–Ga oxide (In:Ga = 1:5), from site to site", "method": "Plane-wave PAW DFT in our DFT code, at the one k-point (¼, ¼, ¼) and at the film's own fixed lattice. r²SCAN found the structures, with the middle of a smooth cutoff at 330 eV in the searches and then at 540 eV. HSE06, DD-PBE0 and HISS are single points at those structures, at 510 eV. DD-PBE0 has 1/ε∞ = 0.298 of exact exchange, by the film's calculated ε∞, and HISS is a double range-separated hybrid. An even number of electrons was relaxed without spin, and then tested for a lower magnetic state in r²SCAN, but in the hybrids only at saddles with a narrow gap. \"HSE06, relaxed\" is no single point, but has each structure converged again in HSE06. At each charge DFT relaxed starting structures about the site, and for a full shell that stayed there a learned potential proposed more. The lowest form at the site was taken, which needn't be the lowest in the cell. Where hops were searched, it then settled, step by step, into any lower minimum that it reaches with its electrons kept, either over less than 0.2 eV or, if that minimum is no hop away, by a way no higher than its lowest hop. Values are for the settled form unless they say otherwise. Only forms with the H on metal were searched, and a hydroxyl beside trapped electrons may lie lower. Further electrons count as the defect's if a metal within 4.2 Å of the H has a good share of them, so their trap may be a new bond beside it. Some starts at −1 moved metals or an O by 1 to 3 Å to make room for one, and how fast such a form arises is unknown. The learned potential followed up only the first round of those starts, and only where that gave a new or lower form. A hop moves an O or H by over 1.5 Å to another site, or changes what an H is bonded to. It keeps any trapped electrons at every minimum and saddle on its way, and in r²SCAN has a barrier back of at least 0.15 eV. Its barrier is r²SCAN's highest saddle over the start, with no zero-point energy or correction for images. Where it has several, those within 0.1 eV of that one were tested too, and some lower ones, as where its prefactor is large. Its rate adds the waiting time over any of them that lengthens the wait by a quarter or more in some method. An untested one may still be the slowest. A rate is along that one way, and counts no time in any minimum but the start. A hop's end may fall further. A single hop may be undone, so these aren't the activation energies of diffusion. Climbing-image nudged elastic bands (NEBs) ran towards the likeliest neighbouring minima. A saddle was sought at each hump, and any that converged was relaxed down both sides, until saddles, or NEBs with no hump, joined the two ends, or a few rounds had run. The lowest hops found are given, with each sort of end in turn. Rates are from harmonic transition-state theory with quantum modes and no thermal expansion, times Skodje and Truhlar's tunnelling factor for a parabolic barrier. A prefactor is one saddle's rate divided by exp(−barrier/kT), so it includes the zero-point energy, which the barrier leaves out. Every method's rate has r²SCAN's prefactor, in which any other mode within 15 cm⁻¹ of zero counts as 15. The modes are the whole cell's, at the lower cutoff. Structures and charges are r²SCAN's. In, Ga and Zn count as bonded to O within 2.65, 2.35 and 2.5 Å, and to H within 2.45, 2.2 and 2.25. A bond to O is broken or made if it passes that by 0.15 Å on both sides. Coordinates are in Å from the O, the vacant site, the H or the middle of two H.", "film's_making": "The film is modelled by 8 cubic, periodic and stoichiometric cells of 180 atoms, with no surface and no hydrogen of their own. A learned potential cooled each from a melt, at 10 K/ps from 1,900 to 700 K, at no pressure. r²SCAN relaxed the cells to zero pressure, though a cube keeps a shear stress of about 1 GPa, and aged them: it put a vacancy (neutral, and +2) or a proton at each O, or a hydride beside each metal atom, relaxed, undid that and relaxed again, and kept any form that was over 0.04 eV lower with no O–O or metal–metal bond. A wider search can still find lower ones. A sputtered or ALD film isn't made so, and its structure may differ.", "known_errors": "At 34 sites r²SCAN's search was repeated with twice the effort and another seed. Of their 50 lowest barriers, 37 stayed within 0.05 eV. The rest moved by a median of 24%, and three several-fold, mostly as the defect began in another form. At the full cutoff and with opposite finite differences, 12 hops' r²SCAN prefactors moved by 0.08 of a decade (root mean square; 20%), but the harmonic approximation itself wasn't tested. Converged again in cells eight times as large, in r²SCAN at the lower cutoff, 61 barriers moved by 0.10 eV (root mean square; 12% of their mean), and most where the defect rearranges the film widely. Nine more had saddles whose filled level lay over r²SCAN's conduction edge or within 0.3 eV of it, and at least four of those ionised. Even with their electrons kept at the defect, the nine fell by 25% on average (17% in HSE06 at those structures), and two by over 75%. At the same structures, 31 r²SCAN barriers differed in VASP by 0.05 eV (root mean square; 6%). Against the RPA at the same structures, 36 barriers of defects with H were on average 12% lower in r²SCAN, and 7 to 8% in HSE06 and DD-PBE0, while HISS's scattered by 12%. For 24 of bare vacancies, the root mean square difference was 5% in HSE06 and DD-PBE0, 10% in r²SCAN and 14% in HISS.", "lab_check": "We found no measured barrier or rate that is known to be this defect's, so these values are unchecked. Models of films' anneals and transistors' drift that were built on like calculations have missed their tests against measurements.", "cell": {"atoms": "In12 Ga60 O108", "side_Å": 13.06, "film's_density_g/cm³": 5.5}, "site": "cell 3, site 167 (Ga3), an O that was chosen at random, apart from its cell's others", "charges": [{"charge": "+1", "start": {"vacant_O_site_in_the_perfect_film": {"its_metals_(and_how_many_O_each_has)": "Ga at 1.85 Å (4 O), Ga at 1.87 Å (5 O), Ga at 1.93 Å (5 O)", "Bader_charge_e": -1.32, "electron's_potential_energy_over_the_mean_at_O_eV": -0.02}, "hydrogen_is": "H on metal", "hydrogen": [{"nearest_O_Å": 2.604, "its_metals": "Ga at 1.66 Å (3 O), Ga at 1.78 Å (4 O)", "Bader_charge_e": -0.48}]}, "search": "36 relaxations at neighbouring places, 31 NEBs and 43 saddles", "hops": [{"hop": "from H on metal to a hydroxyl", "saddles_on_the_way": 2, "H_moves_Å": [2.83], "film's_change": {"furthest_move": "Ga by 1.23 Å", "move_over_0.5_Å": "2 Ga", "bonds_broken": "3 Ga–O", "bonds_made": "2 Ga–O"}, "saddle": {"its_unstable_mode_moves_most": "H", "hydrogen": [{"nearest_O_Å": 1.359, "next_O_Å": 2.86, "between_those_O_Å": 3.97, "nearest_O's_metals": "Ga at 1.86 Å (4 O), Ga at 1.90 Å (5 O)", "its_metals": "Ga at 1.69 Å (3 O)", "Bader_charge_e": 0.11}], "atoms_within_3.5_Å_of_the_moving_H_xyz": "H 0.00 0.00 0.00; O 1.27 0.47 0.01; Ga -1.48 -0.81 0.06; Ga 1.06 1.27 -1.70; O -1.92 -0.89 1.93; O -1.23 -2.61 -0.47; O 1.49 -0.39 -2.56; Ga 2.97 -0.04 0.55; O -0.57 2.27 -2.10; O -1.81 2.75 0.65; O 1.40 2.97 -0.71; O -3.30 -0.85 -0.62", "imaginary_wavenumber_cm⁻¹": 893}, "end": {"hydrogen_is": "a hydroxyl", "hydrogen": [{"nearest_O_Å": 0.975, "next_O_Å": 2.25, "between_those_O_Å": 3.13, "nearest_O's_metals": "Ga at 1.91 Å (4 O), Ga at 2.08 Å (5 O)", "Bader_charge_e": 0.6}], "trapped_electrons": {"of_the_highest_filled_level": "Ga with 3 O has 28% (and gains 0.80 e), Ga with 4 O has 15% (and gains 0.41 e)", "closest_of_those_metals": "Ga–Ga at 2.42 Å, against 3.23 in the perfect film"}}, "end_over_the_start_eV": {"r²SCAN": 0.17, "HSE06": 0.1, "DD-PBE0": 0.1, "HISS": 0.13}, "barrier_eV": {"r²SCAN": 1.16, "HSE06": 1.18, "DD-PBE0": 1.18, "HISS": 1.19}, "barrier's_range_across_methods": {"eV": 0.03, "percent_of_their_mean": 3}, "zero-point_change_eV": -0.05, "rates": {"100 °C": {"prefactor_THz": 340.0, "log10_of_the_rate_per_second": {"r²SCAN": -1.1, "HSE06": -1.4, "DD-PBE0": -1.4, "HISS": -1.5}, "range_in_decades": 0.4, "H's_rate_over_D's": 2.7}, "250 °C": {"prefactor_THz": 200.0, "log10_of_the_rate_per_second": {"r²SCAN": 3.2, "HSE06": 2.9, "DD-PBE0": 3.0, "HISS": 2.9}, "range_in_decades": 0.3, "H's_rate_over_D's": 2.0}, "400 °C": {"prefactor_THz": 160.0, "log10_of_the_rate_per_second": {"r²SCAN": 5.5, "HSE06": 5.4, "DD-PBE0": 5.4, "HISS": 5.3}, "range_in_decades": 0.2, "H's_rate_over_D's": 1.7}}}, {"hop": "from H on metal to a hydroxyl", "saddles_on_the_way": 1, "H_moves_Å": [2.4], "film's_change": {"furthest_move": "O by 0.89 Å", "move_over_0.5_Å": "2 O and 3 Ga", "bonds_broken": "3 Ga–O", "bonds_made": "1 In–O and 1 Ga–O"}, "saddle": {"its_unstable_mode_moves_most": "H", "hydrogen": [{"nearest_O_Å": 1.354, "next_O_Å": 2.68, "between_those_O_Å": 2.91, "its_metals": "Ga at 1.92 Å (4 O), Ga at 2.13 Å (3 O)", "Bader_charge_e": 0.02}], "atoms_within_3.5_Å_of_the_moving_H_xyz": "H 0.00 0.00 0.00; O 0.58 1.04 -0.64; Ga -1.66 -0.86 -0.44; Ga 0.36 -1.66 1.29; Ga 2.27 0.06 -0.26; O -0.55 1.77 1.94; Ga -0.29 1.53 -2.22; O -1.56 0.19 -2.23; O 2.16 -1.03 1.37; O -2.71 0.61 0.14; O 2.54 1.60 0.84; In 0.86 2.94 0.84; O -1.51 -2.38 -1.53; O 0.66 -0.98 -2.99; Ga -2.34 1.50 1.76; O 2.69 -1.53 -1.17; O -2.54 -1.94 0.98", "imaginary_wavenumber_cm⁻¹": 1308}, "end": {"hydrogen_is": "a hydroxyl", "hydrogen": [{"nearest_O_Å": 0.97, "next_O_Å": 2.23, "between_those_O_Å": 3.18, "nearest_O's_metals": "Ga at 1.83 Å (4 O), In at 2.15 Å (6 O)", "Bader_charge_e": 0.6}], "trapped_electrons": {"of_the_highest_filled_level": "Ga with 3 O has 21% (and gains 0.62 e), Ga with 3 O has 19% (and gains 0.68 e)", "closest_of_those_metals": "Ga–Ga at 2.43 Å, against 3.23 in the perfect film"}}, "end_over_the_start_eV": {"r²SCAN": 0.44, "HSE06": 0.39, "DD-PBE0": 0.41, "HISS": 0.46}, "barrier_eV": {"r²SCAN": 1.26, "HSE06": 1.28, "DD-PBE0": 1.34, "HISS": 1.53}, "barrier's_range_across_methods": {"eV": 0.27, "percent_of_their_mean": 20}, "zero-point_change_eV": -0.08, "rates": {"100 °C": {"prefactor_THz": 540.0, "log10_of_the_rate_per_second": {"r²SCAN": -2.3, "HSE06": -2.5, "DD-PBE0": -3.4, "HISS": -5.9}, "range_in_decades": 3.6, "H's_rate_over_D's": 4.4}, "250 °C": {"prefactor_THz": 150.0, "log10_of_the_rate_per_second": {"r²SCAN": 2.1, "HSE06": 1.8, "DD-PBE0": 1.2, "HISS": -0.5}, "range_in_decades": 2.6, "H's_rate_over_D's": 2.3}, "400 °C": {"prefactor_THz": 93.0, "log10_of_the_rate_per_second": {"r²SCAN": 4.6, "HSE06": 4.4, "DD-PBE0": 3.9, "HISS": 2.5}, "range_in_decades": 2.0, "H's_rate_over_D's": 1.9}}, "notes": ["At the saddle, relaxing in HSE06 led to another structure, with a move of 0.6 Å, so that has no value."]}, {"hop": "H moves among the metals", "saddles_on_the_way": 1, "H_moves_Å": [4.08], "film's_change": {"furthest_move": "Ga by 0.90 Å", "move_over_0.5_Å": "3 Ga and 1 O", "bonds_broken": "1 Ga–O", "bonds_made": "2 Ga–O"}, "saddle": {"its_unstable_mode_moves_most": "H", "hydrogen": [{"nearest_O_Å": 2.332, "its_metals": "Ga at 1.56 Å (4 O)", "Bader_charge_e": -0.31}], "imaginary_wavenumber_cm⁻¹": 94}, "end": {"hydrogen_is": "H on metal", "hydrogen": [{"nearest_O_Å": 2.33, "its_metals": "Ga at 1.57 Å (3 O)", "Bader_charge_e": -0.42}]}, "end_over_the_start_eV": {"r²SCAN": 1.14, "HSE06": 1.08, "DD-PBE0": 1.08, "HISS": 1.12}, "barrier's_range_across_methods": {"eV": 0.13, "percent_of_their_mean": 6}, "zero-point_change_eV": 0.01, "rates": {"100 °C": {"prefactor_THz": 29.0, "log10_of_the_rate_per_second": {"r²SCAN": -14.7, "HSE06": -13.2, "DD-PBE0": -13.0, "HISS": -13.4}, "range_in_decades": 1.7, "H's_rate_over_D's": 1.0}, "250 °C": {"prefactor_THz": 35.0, "log10_of_the_rate_per_second": {"r²SCAN": -6.6, "HSE06": -5.5, "DD-PBE0": -5.3, "HISS": -5.6}, "range_in_decades": 1.2, "H's_rate_over_D's": 1.0}, "400 °C": {"prefactor_THz": 39.0, "log10_of_the_rate_per_second": {"r²SCAN": -2.0, "HSE06": -1.2, "DD-PBE0": -1.1, "HISS": -1.3}, "range_in_decades": 1.0, "H's_rate_over_D's": 1.0}}}], "notes": ["At the start, relaxing in HSE06 led to another structure, with a move of 0.9 Å, so that has no value."]}], "note_on_the_runs": "A run of rough relaxations has up to four, with the time of all and the steps of the longest.", "run_times": ["rough r²SCAN relaxations of a search, in our DFT code, 9 runs (180 atoms): 461 to 2,050 s each on 4 vCPUs (AMD EPYC, Intel Xeon).", "rough r²SCAN bands, with their saddles and descents, in our DFT code, 15 runs (180 atoms): 499 to 2,666 s each on 8 vCPUs (AMD EPYC, Intel Xeon).", "rough r²SCAN bands, with their saddles and descents, in our DFT code, 16 runs (180 atoms): 228 to 3,869 s each on 4 vCPUs (AMD EPYC, Intel Xeon).", "r²SCAN saddle search and single point, in our DFT code, 3 runs (180 atoms): 265 to 634 s each on 8 vCPUs (AMD EPYC, Intel Xeon).", "single points in HSE06, DD-PBE0, HISS, with the search for lower states, in our DFT code, 6 runs (180 atoms): 40 to 60 s each on one H100.", "HSE06 saddle search and single point, in our DFT code, 3 runs (180 atoms): 38 to 82 s each on one H100.", "r²SCAN relaxation and single point, in our DFT code, 3 runs (180 atoms): 258 to 665 s each on 8 vCPUs (Intel Xeon).", "HSE06 relaxation and single point, in our DFT code, 3 runs (180 atoms): 30 to 42 s each on one H100.", "the whole cell's rough r²SCAN force constants, by finite differences, in our DFT code, 4 runs (180 atoms): 197 to 247 s each on one H100."]}